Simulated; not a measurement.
{"material": "Imma Zn₂SnO₄(001) [spinel (100)] on P4₂/mnm MgF₂(110)", "family": "junctions of semiconductors and insulators", "design": {"substrate": "MgF2", "film": "Zn2SnO4", "fit": 1}, "method": "One abrupt interface between two stoichiometric slabs in vacuum, at 0 K, with the film strained to the substrate. Indices are on the axes of each space group's standard setting. Each crystal was relaxed beforehand in r²SCAN+rVV10 in VASP. The learned potential PET-MAD ranked its faces and endings, and with D3 chose the arrangement, and but for magnetic metals and some other magnets set the film's thinning and inner displacements and each slab's far face, which DFT holds as they are. r²SCAN+rVV10 in our DFT code (PAW, 480 eV, dipole correction) relaxed up to 6 Å on each side of the interface, and the same atoms of each slab alone, for up to three pairs of endings. The values are those of the pair with the highest work of separation less the cost of its two cuts, which is the potential's less what the bare slabs gain in DFT. That pair's bare film is then compared, by its shape, with a table, made once beforehand, of the substrates that this library's calculations relaxed for the same cut of its face. Here the most like of them lies clearly above the lowest in a cell that tiles this one, of those with no more paired anions. So the film is also started from that lowest slab, strained to fit, and relaxed and run in the same way as the search's. It ends 0.09 J/m² lower, so the work of separation, the film's bare levels and the dipole are that film's. The field that carries the film's band edges to the interface in the joined cell is still fitted with the search's own film. Band edges are those of the unstrained bulk crystals in HSE06, plus any spin–orbit shift, lined up by the atoms' potentials in each slab's middle, and followed to the interface along any field there. The spin–orbit shifts of Zn₂SnO₄ are from r²SCAN in VASP.", "check_against_measurements": {"summary": "The valence offsets were compared with published measurements on 103 pairs, whatever face was measured, and the conduction offsets on 40, many of them derived from measured gaps. They were 0.91 and 0.93 eV off (root mean square). Half of the valence offsets were within 0.38 eV, but 19 missed by over 1 eV, and the worst by 3.9 eV. Sorted afterwards, those with a face that is said to be made neutral by a partly filled plane, or with a warning of a field, did no better than predicting no change, and those with a gap of over 6 eV were about 1.2 eV off. The work and the dipole are unchecked. About a fifth of the library was added after this comparison: most of its magnets, ordered alloys and semimetals, every crystal of over 24 atoms, and those with Pr, Nd or a noble gas.", "properties": {"valence offset": {"bar": "missed, with a mean error in a change of 0.92 eV, against a bar of 0.35 and 1.76 for predicting no change", "least_change_taken_as_resolved": "0.95 eV"}, "conduction offset": {"bar": "missed, with a mean error in a change of 0.70 eV, against a bar of 0.35 and 1.42 for predicting no change", "least_change_taken_as_resolved": "0.95 eV"}}}, "known_limit": "Our DFT code often warns that a k-mesh, which is shifted off Γ, lacks the crystal's symmetry. For 107 bulk crystals with that warning, the HSE06 gaps were within 0.1 eV of VASP's. Its effect on the slabs is untested.", "warnings": ["Zn₂SnO₄ is a small ordered cell, which stands for a crystal whose mixed atoms are usually disordered. Its gap and band edges may differ from a random one's by a few tenths of an eV.", "Nothing tests how far the two crystals would react in time, or whether this interface could be grown. Other faces, endings or oxygen contents can give very different values."], "caution": "Some of these results are doubtful; see the notes after them.", "substrate": {"formula": "MgF2", "space_group": "P4_2/mnm", "lattice_lengths_A": [4.586, 4.586, 3.027], "face": "(110)", "cells_in_the_ending": 1, "outer_planes_before_relaxing": "F, Mg₂F₂ at 1.3 Å, F at 2.6 Å", "on_the_relaxed_bare_face": "each element's outermost atom lies at a depth of 0.0 Å for F and 1.1 Å for Mg", "hse06_gap_eV": 9.63, "r2scan_rvv10_gap_without_spin_orbit_coupling_eV": 8.14, "spin_orbit_coupling_included": false, "bare_ionisation_energy_eV": 11.38, "bare_electron_affinity_eV": 1.75}, "film": {"formula": "Zn2SnO4", "space_group": "Imma", "lattice_lengths_A": [5.984, 6.236, 8.66], "face": "(001)", "cells_in_the_ending": 1, "outer_planes_before_relaxing": "Zn, Zn₂O₄ at 0.9 Å, Zn at 1.9 Å", "on_the_relaxed_bare_face": "each element's outermost atom lies at a depth of 0.0 Å for O, 0.3 Å for Zn and 2.8 Å for Sn", "note": "The lattice lengths are the unstrained crystal's, and the bare levels the strained film's.", "hse06_gap_eV": 2.82, "r2scan_rvv10_gap_without_spin_orbit_coupling_eV": 1.53, "spin_orbit_coupling_included": true, "bare_ionisation_energy_eV": 6.34, "bare_electron_affinity_eV": 3.52}, "fit": "1 cell of Zn₂SnO₄(001) on 2 of MgF₂(110), with [100] along [001], in 39.3 Å² and 156 atoms; the film is strained by +4.0% and +1.1% in the plane and −3.0% along its normal", "values": {"valence_offset_eV": 3.95, "conduction_offset_eV": -2.87, "work_of_separation_J_per_m2": 0.64, "shortest_distance_across_A": 2.04, "interface_dipole_eV": -1.1, "alignment": "straddling (type I), with the lower conduction edge in Zn₂SnO₄ and the higher valence edge in Zn₂SnO₄"}, "standard_errors": {}, "definitions": {"valence_offset_eV": "The film's valence edge less the substrate's.", "conduction_offset_eV": "The film's conduction edge less the substrate's.", "work_of_separation_J_per_m2": "The energy to part the interface into two relaxed slabs, with the film still strained.", "shortest_distance_across_A": "The shortest distance between an atom of the substrate and one of the film.", "interface_dipole_eV": "How far joining raises the film's levels against the substrate's, from where a common vacuum level puts them."}, "search": ["the learned potential PET-MAD, with D3's dispersion, relaxed 32 placings of 2 pairs of endings, and has a work of separation of 0.74 J/m² for this one, against its own bare slabs", "MgF₂ ends, before relaxing and in one cell of its face, in F, Mg₂F₂ at 1.3 Å, F at 2.6 Å", "Zn₂SnO₄ ends, before relaxing and in one cell of its face, in Zn, Zn₂O₄ at 0.9 Å, Zn at 1.9 Å", "Zn₂SnO₄'s indices are on its ordered cell's axes, and its (001) is the (100) face of its parent spinel"], "other_endings": ["with Zn₂SnO₄ ending in Sn₂O₄, Zn at 1.2 Å, Zn₂O₄ at 2.2 Å, the search's own cells rank 0.21 J/m² behind in the same DFT, and that pair was taken no further"], "bonding": "shortest distance across 2.04 Å (Zn–F, the film's atom first); contacts within 1.17 times their covalent radii and 0.7 Å of both atoms' shortest: Zn–F 2.5 per nm² at 2.04 Å, O–Mg 2.5 per nm² at 2.08 Å", "structure": {"cell_A": [[6.053, 0.0, 0.0], [0.0, 6.486, 0.0], [0.0, 0.0, 57.6]], "symbols": "F Mg Mg F F F F Mg Mg F F F F Mg Mg F F F F Mg Mg F F F F Mg Mg F F F F Mg Mg F F F F Mg Mg F F F F Mg Mg F F F F Mg Mg F F F F Mg Mg F F F F Mg Mg F F F F Mg Mg F F F O O Sn Sn O O Zn O O Zn Zn O O Zn O O Sn Sn O O Zn O O Zn Zn O O Zn O O Sn Sn O O Zn O O Zn Zn O O Zn O O Sn Sn O O Zn O O Zn Zn O O Zn O O Sn Sn O O Zn O O Zn Zn O O Zn O O Sn Sn O O Zn O O Zn Zn O O Zn", "substrate_atoms": 72, "positions_from_the_learned_potential_A": [[6.05, 0.01, 6.84], [0.0, 3.24, 8.25], [1.51, 0.0, 7.99], [1.52, 2.02, 8.04], [1.52, 4.47, 8.03], [6.05, 6.48, 9.4], [6.05, 3.25, 10.16], [0.0, 0.0, 11.37], [1.51, 3.24, 11.45], [1.51, 5.2, 11.41], [1.51, 1.29, 11.41], [0.0, 3.24, 12.7], [0.0, 0.0, 13.39], [0.0, 3.24, 14.67], [1.51, 0.0, 14.67], [1.51, 1.96, 14.67], [1.51, 4.52, 14.67], [0.0, 0.0, 15.95], [0.0, 3.24, 16.63], [0.0, 0.0, 17.91], [1.51, 3.24, 17.91], [1.51, 5.21, 17.91], [1.51, 1.28, 17.91], [0.0, 3.24, 19.19], [0.0, 0.0, 19.87], [0.01, 3.25, 21.15], [1.48, 0.02, 21.16], [1.51, 1.97, 21.12], [1.52, 4.54, 21.2], [0.0, 0.06, 22.52], [0.04, 3.15, 23.11], [5.95, 6.4, 24.85], [1.55, 3.27, 24.4], [1.53, 5.28, 24.45], [1.52, 1.25, 24.82], [0.07, 3.5, 25.58], [3.02, 0.01, 6.84], [3.03, 3.24, 8.25], [4.54, 0.0, 7.99], [4.54, 2.02, 8.04], [4.54, 4.47, 8.03], [3.02, 6.48, 9.4], [3.03, 3.25, 10.16], [3.03, 0.0, 11.37], [4.54, 3.24, 11.45], [4.54, 5.2, 11.41], [4.54, 1.29, 11.41], [3.03, 3.24, 12.7], [3.03, 0.0, 13.39], [3.03, 3.24, 14.67], [4.54, 0.0, 14.67], [4.54, 1.96, 14.67], [4.54, 4.52, 14.67], [3.03, 0.0, 15.95], [3.03, 3.24, 16.63], [3.03, 0.0, 17.91], [4.54, 3.24, 17.91], [4.54, 5.21, 17.91], [4.54, 1.28, 17.91], [3.03, 3.24, 19.19], [3.03, 0.0, 19.87], [3.03, 3.24, 21.14], [4.57, 0.02, 21.18], [4.55, 1.97, 21.13], [4.54, 4.53, 21.21], [3.01, 0.09, 22.41], [3.04, 3.14, 23.11], [3.01, 0.03, 24.29], [4.59, 3.24, 24.4], [4.46, 5.23, 24.36], [4.49, 1.27, 24.62], [3.07, 3.42, 25.58], [3.71, 3.95, 50.76], [0.3, 3.95, 50.75], [5.03, 2.33, 50.57], [5.03, 5.56, 50.57], [0.28, 0.71, 50.72], [3.74, 0.7, 50.72], [2.01, 3.95, 49.64], [5.03, 2.21, 48.57], [5.03, 5.69, 48.58], [0.52, 0.71, 48.64], [3.48, 0.71, 48.65], [2.01, 5.67, 48.57], [2.01, 2.22, 48.57], [5.04, 3.95, 47.63], [0.64, 0.71, 46.52], [3.38, 0.71, 46.52], [2.01, 5.57, 46.54], [2.01, 2.33, 46.54], [3.37, 3.95, 46.52], [0.64, 3.95, 46.52], [5.04, 0.71, 45.36], [2.01, 5.45, 44.51], [2.01, 2.45, 44.51], [3.52, 3.95, 44.44], [0.5, 3.95, 44.44], [5.04, 2.45, 44.36], [5.04, 5.45, 44.36], [2.01, 0.71, 43.51], [3.66, 3.95, 42.33], [0.36, 3.95, 42.33], [5.04, 2.33, 42.34], [5.04, 5.57, 42.34], [0.36, 0.71, 42.35], [3.66, 0.71, 42.35], [2.01, 3.95, 41.16], [5.04, 2.21, 40.32], [5.04, 5.69, 40.32], [0.5, 0.71, 40.24], [3.52, 0.71, 40.24], [2.01, 5.69, 40.16], [2.01, 2.21, 40.16], [5.04, 3.95, 39.32], [0.63, 0.71, 38.13], [3.39, 0.71, 38.13], [2.01, 5.57, 38.14], [2.01, 2.33, 38.14], [3.39, 3.95, 38.15], [0.63, 3.95, 38.15], [5.04, 0.71, 36.96], [2.01, 5.45, 36.12], [2.01, 2.45, 36.12], [3.52, 3.95, 36.04], [0.5, 3.95, 36.04], [5.04, 2.45, 35.96], [5.04, 5.45, 35.96], [2.01, 0.71, 35.12], [3.66, 3.95, 33.93], [0.36, 3.95, 33.93], [5.04, 2.33, 33.94], [5.04, 5.57, 33.94], [0.36, 0.71, 33.95], [3.66, 0.71, 33.95], [2.01, 3.95, 32.77], [5.03, 2.19, 31.92], [5.03, 5.69, 31.92], [0.48, 0.68, 31.83], [3.53, 0.72, 31.84], [2.02, 5.72, 31.82], [1.98, 2.19, 31.8], [5.04, 3.94, 30.92], [0.65, 0.67, 29.67], [3.39, 0.71, 29.7], [2.06, 5.54, 29.8], [1.96, 2.35, 29.8], [3.35, 3.93, 29.87], [0.63, 4.01, 29.8], [4.94, 0.97, 28.41], [2.12, 5.3, 27.74], [1.87, 2.38, 27.78], [3.37, 3.73, 27.57], [0.28, 4.14, 27.61], [4.96, 2.8, 27.84], [5.72, 6.23, 26.92], [1.33, 0.62, 27.33]], "relaxed_positions_A": [[6.05, 0.01, 6.84], [0.0, 3.24, 8.25], [1.51, 0.0, 7.99], [1.52, 2.02, 8.04], [1.52, 4.47, 8.03], [6.05, 6.48, 9.4], [6.05, 3.25, 10.16], [0.0, 0.0, 11.37], [1.51, 3.24, 11.45], [1.51, 5.2, 11.41], [1.51, 1.29, 11.41], [0.0, 3.24, 12.7], [0.0, 0.0, 13.39], [0.0, 3.24, 14.67], [1.51, 0.0, 14.67], [1.51, 1.96, 14.67], [1.51, 4.52, 14.67], [0.0, 0.0, 15.95], [0.0, 3.24, 16.63], [0.0, 0.0, 17.91], [1.51, 3.24, 17.91], [1.51, 5.21, 17.91], [1.51, 1.28, 17.91], [0.0, 3.24, 19.19], [0.0, 0.0, 19.87], [0.01, 3.25, 21.15], [1.48, 0.02, 21.17], [1.51, 1.98, 21.12], [1.52, 4.54, 21.2], [0.0, 0.06, 22.52], [0.04, 3.16, 23.12], [5.95, 6.4, 24.85], [1.56, 3.28, 24.41], [1.53, 5.29, 24.44], [1.52, 1.25, 24.83], [0.07, 3.53, 25.59], [3.02, 0.01, 6.84], [3.03, 3.24, 8.25], [4.54, 0.0, 7.99], [4.54, 2.02, 8.04], [4.54, 4.47, 8.03], [3.02, 6.48, 9.4], [3.03, 3.25, 10.16], [3.03, 0.0, 11.37], [4.54, 3.24, 11.45], [4.54, 5.2, 11.41], [4.54, 1.29, 11.41], [3.03, 3.24, 12.7], [3.03, 0.0, 13.39], [3.03, 3.24, 14.67], [4.54, 0.0, 14.67], [4.54, 1.96, 14.67], [4.54, 4.52, 14.67], [3.03, 0.0, 15.95], [3.03, 3.24, 16.63], [3.03, 0.0, 17.91], [4.54, 3.24, 17.91], [4.54, 5.21, 17.91], [4.54, 1.28, 17.91], [3.03, 3.24, 19.19], [3.03, 0.0, 19.87], [3.03, 3.24, 21.14], [4.57, 0.02, 21.18], [4.55, 1.98, 21.13], [4.54, 4.54, 21.21], [3.01, 0.1, 22.41], [3.04, 3.13, 23.11], [3.0, 0.04, 24.3], [4.59, 3.25, 24.41], [4.46, 5.24, 24.35], [4.5, 1.27, 24.61], [3.08, 3.43, 25.59], [3.71, 3.93, 50.76], [0.3, 3.93, 50.75], [5.03, 2.32, 50.57], [5.03, 5.54, 50.57], [0.28, 0.69, 50.72], [3.74, 0.69, 50.72], [2.01, 3.93, 49.64], [5.03, 2.19, 48.58], [5.03, 5.67, 48.58], [0.52, 0.69, 48.64], [3.48, 0.69, 48.65], [2.0, 5.65, 48.57], [2.01, 2.2, 48.57], [5.04, 3.93, 47.63], [0.64, 0.69, 46.53], [3.38, 0.69, 46.52], [2.01, 5.55, 46.54], [2.01, 2.31, 46.54], [3.37, 3.93, 46.52], [0.64, 3.93, 46.52], [5.04, 0.69, 45.36], [2.01, 5.43, 44.52], [2.01, 2.43, 44.52], [3.52, 3.93, 44.44], [0.49, 3.93, 44.44], [5.04, 2.43, 44.36], [5.04, 5.43, 44.36], [2.01, 0.69, 43.52], [3.66, 3.93, 42.33], [0.36, 3.93, 42.33], [5.04, 2.31, 42.34], [5.04, 5.55, 42.34], [0.36, 0.69, 42.35], [3.66, 0.69, 42.35], [2.01, 3.93, 41.16], [5.04, 2.19, 40.32], [5.03, 5.67, 40.32], [0.5, 0.69, 40.24], [3.52, 0.69, 40.24], [2.01, 5.67, 40.16], [2.01, 2.19, 40.16], [5.04, 3.93, 39.32], [0.63, 0.69, 38.13], [3.39, 0.69, 38.13], [2.01, 5.55, 38.14], [2.01, 2.31, 38.14], [3.39, 3.93, 38.15], [0.63, 3.93, 38.15], [5.04, 0.69, 36.97], [2.01, 5.43, 36.12], [2.01, 2.43, 36.12], [3.52, 3.93, 36.04], [0.49, 3.93, 36.04], [5.04, 2.43, 35.96], [5.04, 5.43, 35.96], [2.01, 0.69, 35.12], [3.66, 3.93, 33.93], [0.36, 3.93, 33.93], [5.04, 2.31, 33.94], [5.04, 5.55, 33.94], [0.36, 0.69, 33.95], [3.66, 0.69, 33.95], [2.01, 3.93, 32.77], [5.04, 2.17, 31.92], [5.03, 5.68, 31.92], [0.48, 0.66, 31.84], [3.53, 0.7, 31.84], [2.02, 5.7, 31.81], [1.98, 2.17, 31.8], [5.03, 3.92, 30.92], [0.66, 0.65, 29.67], [3.39, 0.69, 29.7], [2.06, 5.52, 29.8], [1.96, 2.33, 29.8], [3.35, 3.91, 29.87], [0.63, 3.99, 29.8], [4.93, 0.95, 28.41], [2.12, 5.29, 27.74], [1.87, 2.37, 27.79], [3.38, 3.73, 27.58], [0.31, 4.08, 27.61], [4.97, 2.78, 27.83], [5.71, 6.25, 26.91], [1.31, 0.61, 27.34]], "largest_force_eV_per_A": 0.069}, "notes_on_the_results": {"warnings": ["The joined cell has rearranged, moving an atom of O in Zn₂SnO₄ by 1.2 Å, and another search could end elsewhere.", "Alone, the slab of Zn₂SnO₄ has rearranged, moving an atom of Zn by 2.3 Å. Its bare levels are that slab's, and the work is measured against it.", "The joined cell is the search's own, and wasn't started again from the lower bare film, so it may not be the lowest. A lower one would have a higher work, and could have another line-up and dipole.", "The comparison with measurements had each search's own bare slabs and joined cell, so it doesn't test a work that is found this way."]}, "run_times": ["structure search with the learned potential PET-MAD and D3 (156 atoms): 535 s on 16 vCPUs (AMD EPYC).", "r²SCAN+rVV10 potentials and edges of a bulk crystal in our DFT code, 2 runs (6 to 14 atoms): 3 to 10 s each on 16 vCPUs (AMD EPYC).", "HSE06 band edges of a bulk crystal in our DFT code, 2 runs (6 to 14 atoms): 5 to 15 s each on 16 vCPUs (AMD EPYC, Intel Xeon).", "r²SCAN+rVV10 relaxation of a slab in our DFT code, 5 runs (72 to 156 atoms): 56 to 601 s each on 16 vCPUs (AMD EPYC).", "r²SCAN+rVV10 single point of a slab in our DFT code, 5 runs (72 to 156 atoms): 48 to 207 s each on 16 vCPUs (AMD EPYC, Intel Xeon).", "r²SCAN+rVV10 relaxation of the film that starts from the table's slab in our DFT code (84 atoms): 134 s on 16 vCPUs (Intel Xeon).", "r²SCAN+rVV10 single point of the film that starts from the table's slab in our DFT code (84 atoms): 157 s on 16 vCPUs (Intel Xeon).", "HSE06 band edges of MgF₂, at listed points and over the zone, in our DFT code (6 atoms): 9 s on 16 vCPUs (AMD EPYC).", "HSE06 band edges of Zn₂SnO₄, at listed points and over the zone, in our DFT code (14 atoms): 13 s on 16 vCPUs (Intel Xeon)."]}